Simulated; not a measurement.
{"formula": "FrPbSb", "space_group": "C2/m", "property": "relaxed structure and formation energy", "method": {"name": "r²SCAN+rVV10", "program": "dft", "known_error": "On compounds with a large volume per atom in our tests, it missed measured formation enthalpies by 0.06 eV per atom and volumes by 1.7% on average."}, "notes": ["The values with spin–orbit coupling rest on a further run, with no atom moved. All the others leave it out.", "The hull is built from a list of measured and predicted phases of these elements, in the same method. Most of those were relaxed by a learned potential and then loosely by DFT, which in a few left the potential's cell as it was.", "The states at the Fermi level are averaged over about 0.1 eV.", "Our list of phases has no other structure of this formula, so none was compared.", "Nearly all the compounds of Fr from which the hull is built are copies of like elements' compounds, so a missing competing phase is likelier than usual.", "Francium has no stable isotope, so this crystal is radioactive."], "structure": {"cell": {"a": 14.419, "b": 4.591, "c": 9.062, "beta": 120.89}, "sites": [["Fr", "4i", 0.0575, 0, 0.3256], ["Pb", "4i", 0.3343, 0, 0.9385], ["Sb", "4i", 0.3133, 0, 0.2606]], "relaxed_in": "r²SCAN+rVV10", "before_relaxation": {"source": "a guess, made by putting other elements into another crystal's structure, with its cell estimated from like compounds, by learned potentials and a fit to DFT's volumes", "space_group": "C2/m", "cell": {"a": 14.755, "b": 4.699, "c": 9.141, "beta": 122.32}, "sites": [["Fr", "4i", 0.0567, 0, 0.3248], ["Pb", "4i", 0.3393, 0, 0.9391], ["Sb", "4i", 0.3124, 0, 0.2522]]}}, "values": {"formation_energy_eV_per_atom": -0.426, "energy_above_hull_meV_per_atom": 0, "band_gap_eV": 0.0, "states_at_fermi_level_per_eV_per_atom": 0.12, "unenhanced_sommerfeld_coefficient_mJ_per_K2_per_mol_of_atoms": 0.28, "density_g_per_cm3": 7.12, "volume_Å3_per_atom": 42.9, "magnetic_order": "none", "formation_energy_with_spin_orbit_eV_per_atom": -0.422, "band_gap_with_spin_orbit_eV": 0.0, "states_at_fermi_level_with_spin_orbit_per_eV_per_atom": 0.13, "dimensions_of_bonding": 3, "is_polar": false, "nearest_neighbours_Å": {"Pb–Sb": 3.02, "Fr–Sb": 3.95}, "neighbours": {"Fr": "5 Sb (2 at 3.95, 2 at 3.98 and 1 at 4.02 Å), 4 Pb (2 at 4.04 and 2 at 4.16 Å) and 3 Fr (1 at 4.26 and 2 at 4.59 Å) [2 more Pb at 4.87 to 4.90 Å]", "Pb": "3 Sb (2 at 3.02 and 1 at 3.08 Å), 2 Pb at 3.90 Å and 4 Fr (2 at 4.04 and 2 at 4.16 Å) [2 more Fr at 4.87 to 4.90 Å]", "Sb": "3 Pb (2 at 3.02 and 1 at 3.08 Å) and 5 Fr (2 at 3.95, 2 at 3.98 and 1 at 4.02 Å)"}, "lowest_mixture_of_other_formulas": [{"formula": "FrSb", "space_group": "P2_1/c", "share_of_atoms": 0.667, "formation_energy_eV_per_atom": -0.56, "structure_is_by_analogy": true}, {"formula": "Pb", "share_of_atoms": 0.333}], "energy_above_that_mixture_meV_per_atom": -53}, "notes_on_the_results": {"notes": ["DFT reaches this structure both by itself and after a learned potential has taken the relaxation's first steps. No distortion of lower symmetry was looked for, except any that an order of spins or orbitals brings, so the crystal may be unstable against one.", "The formation energy is relative to bcc Fr (a calculated form, as the solid has never been made), fcc Pb and rhombohedral Sb.", "The relaxed crystal is itself among the listed phases, one built by analogy with a form of CsPbSb.", "No moments survive from a start with parallel spins.", "It has no gap, as the valence and conduction bands overlap, by at least 0.37 eV.", "With spin–orbit coupling it has no gap, as the valence and conduction bands overlap by at least 0.34 eV. Without it there is none, as they overlap by at least 0.37 eV. The two overlaps come from different k-points, so a change in them needn't all be the coupling's."]}, "run_times": {"relaxation_and_ground_state": ["The learned potential PET-MAD, first guess at the structure, which DFT may not use (6 atoms): 17 s on 4 vCPUs (AMD EPYC).", "r²SCAN+rVV10 single point, 3 runs (6 atoms): from 26 s (135 k-points, light settings) to 68 s (45 k-points, spin-polarised) on 4 vCPUs (Intel Xeon), summing to 2.5 min.", "r²SCAN+rVV10 single point (6 atoms, 135 k-points, spin-polarised, light settings): 17 s on 16 vCPUs (Intel Xeon).", "r²SCAN+rVV10 relaxation, 3 runs (6 atoms): from 30 s (60 k-points, 4 steps) to 2.1 min (384 k-points, 6 steps) on 16 vCPUs (Intel Xeon), summing to 4.1 min.", "r²SCAN+rVV10 single point with band energies (6 atoms, 200 k-points, bands at 241 k-points): 29 s on 16 vCPUs (Intel Xeon).", "r²SCAN+rVV10 single point with band energies, 2 runs (6 atoms, 200 k-points): 51 s (bands at 21 k-points) and 64 s (bands at 15 k-points) on 4 vCPUs (Intel Xeon).", "r²SCAN+rVV10 single point with density of states (6 atoms, 80 k-points, 640-point k-mesh for the density of states): 18 s on 16 vCPUs (Intel Xeon).", "r²SCAN+rVV10+SOC single point with density of states (6 atoms, 80 k-points, 640-point k-mesh for the density of states): 4.3 min on 16 vCPUs (Intel Xeon).", "r²SCAN+rVV10+SOC single point with band energies (6 atoms, 80 k-points, bands at 13 k-points): 31 s on 16 vCPUs (AMD EPYC).", "Together these used 3.0 vCPU-hours."]}}